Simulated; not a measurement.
{"formula": "Ba4PuRu3O12", "space_group": "R-3m", "property": "orbital make-up of the electronic states", "method": {"name": "r²SCAN+U (U = 1 eV on Pu), with Löwdin's projections of the states", "program": "dft", "known_error": "We haven't tested it with a U on an f shell, and without a U another choice of orbitals often changes a share by 10 to 60% of itself, and typically moves a centre by 0.1 eV, or by 0.3 for an early metal's d and 0.7 for a metal's p."}, "notes": ["The DFT code projects the states on free atoms' orbitals, made orthogonal by Löwdin's method, and our own script averages over energy, so counts and shares are approximate.", "A shell's centre is the mean energy of the middle 80% of its filled states, over all its element's atoms, and its marks are the means around their 10% and 90% points. Its count includes its share of the bonds, so a formally empty shell has one too.", "What a shell has below the lowest energy that is counted, as in the 2s bands of N, O and F, is left out, so its count can be short.", "Energies are from the Fermi level, and states are counted down to −12 eV, or −17 for Ba 5p. A shell may have gaps between its marks, so its centre is a mean and needn't be a level. Weight in a distant band can pull a mark far out, and the centre too.", "The U lowers the filled states of the shell that it acts on and raises the empty ones, so these figures depend on its size.", "In reality the 5f states of Pu are much changed by spin–orbit coupling and by correlation, which are left out, so their figures are only a rough guide.", "Densities of states are of both spins, and are converged to about 5%, except beside narrow peaks and in dips. Those at the Fermi level are averaged over about 0.1 eV, so beside a steep edge they take in its tail.", "The rest of the states lies in shells that aren't named, such as most elements' outer s, or in no orbital, as between the atoms. Most metals' empty p shells aren't projected on, so their neighbours' counts and shares take in part of that weight.", "The empty d shell of Ba is projected on for the shares, and not for the counts.", "The d shells of Ba and Pu are wide enough to take in part of the neighbours' states, so their weight in the filled states and at the Fermi level can be too high.", "These states are calculated without spin–orbit coupling, which would split Ba 5p.", "The remaining notes are on the crystal's structure and ground state.", "The magnetic orders were compared without spin–orbit coupling, which is strong on Ru, and can change which is lowest.", "r²SCAN+U can choose the wrong magnetic order, or give one to a crystal that really has none."], "caution": "The crystal's structure or ground state is in some doubt; see the notes after the results.", "structure": {"cell": {"a": 5.875, "c": 29.312}, "sites": [["Ba", "6c", 0, 0, 0.1313], ["Ba", "6c", 0, 0, 0.2824], ["Pu", "3a", 0, 0, 0], ["Ru", "3b", 0, 0, 0.5], ["Ru", "6c", 0, 0, 0.4145], ["O", "18h", 0.1556, 0.8444, 0.457], ["O", "18h", 0.1587, 0.8413, 0.6234]], "relaxed_in": "r²SCAN+U (U = 1 eV on Pu)", "starting_structure": "a guess, made by putting other elements into another crystal's structure, and relaxing or resizing it with learned potentials"}, "values": {"filled_shells": {"Ba 5p": {"electrons_per_atom": 5.9, "centre_eV": -12.62, "lower_mark_eV": -12.9, "upper_mark_eV": -11.8}, "Pu 6d": {"electrons_per_atom": 1.6, "centre_eV": -4.4, "lower_mark_eV": -6.4, "upper_mark_eV": -1.9}, "Pu 5f": {"electrons_per_atom": 4.8, "centre_eV": -2.16, "lower_mark_eV": -4.4, "upper_mark_eV": -1.0}, "Ru 4d": {"electrons_per_atom": 5.9, "centre_eV": -3.83, "lower_mark_eV": -6.6, "upper_mark_eV": -0.3}, "O 2p": {"electrons_per_atom": 4.9, "centre_eV": -3.98, "lower_mark_eV": -6.2, "upper_mark_eV": -1.9}}, "states_at_the_fermi_level_per_eV_per_atom": 0.14, "mean_states_per_eV_per_atom_in_ranges_from_the_fermi_level": {"−1.5 to 0 eV": 0.43, "−0.3 to 0 eV": 0.5, "0 to 0.3 eV": 0.15, "0 to 1.5 eV": 0.27}, "shares_at_the_fermi_level_percent": {"Ru 4d": 64, "O 2p": 27, "Pu 5f": 4, "Ba 5d": 2, "Pu 6d": 1, "the rest": 2}, "states_at_the_fermi_level_per_eV_per_atom_of_its_element": {"Ba 5d": 0.016, "Pu 6d": 0.031, "Pu 5f": 0.11, "Ru 4d": 0.59, "O 2p": 0.061}}, "ground_state": {"method": "r²SCAN+U", "program": "dft", "energy_above_hull_meV_per_atom": 2, "magnetic_order": "ferrimagnetic"}, "notes_on_the_results": {"notes": ["Within 1.5 eV of the Fermi level the density of states, per eV and atom and averaged over about 0.1 eV, is highest (0.70) at −1.20 eV. It stays above half of that from −1.53 to −0.93 eV, which reaches beyond those 1.5 eV. Within 1.5 eV of the Fermi level it is lowest (0.088) at −0.60 eV.", "The remaining notes are on the crystal's structure and ground state.", "The ground state's moments on plutonium are the spins alone, without the orbital moments that spin–orbit coupling brings. The real moments on plutonium, and their order, may be quite different, or they may vanish.", "The electrons with a U may settle in several states, and this is the lowest that a search found in this cell.", "The crystal comes out as a metal with its U, which suits insulators: a U favours moments, and an order of charges or orbitals that would open a gap can be missed."]}, "run_times": {"this_property": ["r²SCAN+U single point with density of states, 2 runs (20 atoms, 7×7×7 k-mesh, 13×13×13 k-mesh for the density of states, spin-polarised): 3.0 to 4.2 min each on 16 vCPUs (Intel Xeon).", "Of these, the runs added for the analysis of the shells (methods run: r²SCAN+U) used 68 vCPU-minutes.", "Of these, the runs added for the analysis of the Fermi level (methods run: r²SCAN+U) used 47 vCPU-minutes.", "A calculation may also rest on runs that weren't added for it."]}}